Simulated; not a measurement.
{"formula": "MgNi2Ge", "space_group": "P6_3/mmc", "property": "orbital make-up of the electronic states", "method": {"name": "r²SCAN, with Löwdin's projections of the states", "program": "our DFT code", "known_error": "In our tests on 61 crystals, our DFT code and VASP agreed within 0.05 eV on a centre and 1 point on a share nine times in ten, but another choice of orbitals often changes a share by 10 to 60% of itself, and typically moves a centre by 0.1 eV, or by 0.3 for an early metal's d and 0.7 for a metal's p."}, "notes": ["Our DFT code projects the states on free atoms' orbitals, made orthogonal by Löwdin's method, and our own script averages over energy, so counts and shares are approximate.", "A shell's centre is the mean energy of the middle 80% of its filled states, over all its element's atoms, and its marks are the means around their 10% and 90% points. Its count includes its share of the bonds, so a formally empty shell has one too.", "Energies are from the Fermi level, and states are counted down to −12 eV, or −17 for Ge 4s and Ge 4p. A shell may have gaps between its marks, so its centre is a mean and needn't be a level. Weight in a distant band can pull a mark far out, and the centre too.", "Densities of states are of both spins, and are converged to about 5%, except beside narrow peaks and in dips. Those at the Fermi level are averaged over about 0.1 eV, so beside a steep edge they take in its tail.", "The rest of the states lies in shells that aren't named, such as most elements' outer s, or in no orbital, as between the atoms. Most metals' empty p shells aren't projected on, so their neighbours' counts and shares take in part of that weight."], "structure": {"cell": {"a": 3.973, "c": 8.04}, "sites": [["Mg", "2c", "1/3", "2/3", 0.25], ["Ni", "4f", "1/3", "2/3", 0.5748], ["Ge", "2a", 0, 0, 0]], "relaxed_in": "r²SCAN", "starting_structure": "a guess, made by putting other elements into another crystal's structure, and relaxing or resizing it with learned potentials"}, "values": {"filled_shells": {"Ni 3d": {"electrons_per_atom": 9.0, "centre_eV": -1.9, "lower_mark_eV": -3.5, "upper_mark_eV": -0.8}, "Ge 4s": {"electrons_per_atom": 1.6, "centre_eV": -9.46, "lower_mark_eV": -10.9, "upper_mark_eV": -4.0}, "Ge 4p": {"electrons_per_atom": 3.4, "centre_eV": -4.02, "lower_mark_eV": -6.1, "upper_mark_eV": -1.0}}, "states_at_the_fermi_level_per_eV_per_atom": 0.56, "mean_states_per_eV_per_atom_in_ranges_from_the_fermi_level": {"−1.5 to 0 eV": 1.3, "−0.3 to 0 eV": 0.6, "0 to 0.3 eV": 0.49, "0 to 1.5 eV": 0.3}, "shares_at_the_fermi_level_percent": {"Ni 3d": 54, "Ge 4p": 22, "Ge 4s": 2, "the rest": 22}, "states_at_the_fermi_level_per_eV_per_atom_of_its_element": {"Ni 3d": 0.61, "Ge 4s": 0.046, "Ge 4p": 0.51}}, "ground_state": {"method": "r²SCAN", "program": "our DFT code", "energy_above_hull_meV_per_atom": 57, "magnetic_order": "none"}, "notes_on_the_results": {"notes": ["Within 1.5 eV of the Fermi level the density of states, per eV and atom and averaged over about 0.1 eV, is highest (2.50) at the lower end of that range. Within 1.5 eV of the Fermi level it is lowest (0.19) at +1.25 eV."]}, "run_times": {"this_property": ["Our DFT code, r²SCAN single point with density of states (8 atoms, 500 k-points, 2,888-point k-mesh for the density of states): 32 s on 4 vCPUs (AMD EPYC)."]}}